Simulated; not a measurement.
{"series": "Local modes of N_i in silicon, by charge", "what_changes": "the charge", "about": "These values are gathered from the members' own records, and the series may have further members that aren't given here. A pair of members is compared in the methods that have both. The methods disagree on it if two put it in opposite orders, each by more than any stated margin, and it's otherwise too close to tell if one is within that margin. Signs are counted likewise. A percentage is null where the mean size is within the margin. Agreement between methods doesn't show that they're right.", "quantities": [{"quantity": "the harmonic wavenumber of the highest local vibrational mode of the defect's light atoms and their neighbours, in cm⁻¹", "methods_and_checks": ["Plane-wave PAW DFT in VASP, by finite displacements, in cells of 64 to 224 sites. Each method relaxes the defect itself, on one fixed lattice. A mode counts as local only outside the host's phonon bands, so a defect with none may still vibrate faster than one whose mode lies in a gap between them. Another method's value is for the mode that is highest in r²SCAN, though it may not be that method's own highest. It's r²SCAN's value times their ratio, which may be from a smaller cell or fewer k-points. A small v is a vacancy. For modes of heavier atoms, r²SCAN passed a check against 45 measured lines in semiconductors, with none in an oxide. It found no mode for one. Its harmonic values of the rest were 2.0% off on average and 9% at worst, and its changes between defects in one host were 8% off, with the right sign in 269 of the 270 that were over 3%. HSE06 was about 2% off, and PBEsol and RPBE 3 to 4% too low."], "members": [{"member": "-1", "note": "In r²SCAN it lies 135% above the host's phonon bands. The light atom with the largest share is N (80%), which is nearest to Si at 1.64 Å and Si at 1.64 Å.", "r²SCAN": 1221.0, "HSE06": 1228.0, "PBEsol": 1137.0, "RPBE": 1145.0}, {"member": "0", "note": "In r²SCAN it lies 71% above the host's phonon bands. The light atom with the largest share is N (76%), which is nearest to Si at 1.73 Å and Si at 1.76 Å.", "r²SCAN": 888.0, "HSE06": 892.0, "PBEsol": 868.0, "RPBE": 862.0}, {"member": "+1", "note": "In r²SCAN it lies 70% above the host's phonon bands. The light atom with the largest share is N (70%), which is nearest to Si at 1.70 Å and Si at 1.78 Å.", "r²SCAN": 881.0, "HSE06": 898.0, "PBEsol": 844.0, "RPBE": 847.0}], "agreement": {"margin": 10.0, "all methods": {"on_each_member's_sign": {"agree": 3, "disagree": 0}, "on_each_pair's_order": {"agree": 2, "disagree": 0, "too_close_to_tell": 1}}, "HSE06 against r²SCAN": {"on_each_member's_sign": {"agree": 3, "disagree": 0}, "on_each_pair's_order": {"agree": 2, "disagree": 0, "too_close_to_tell": 1}, "mean_difference": 9.33, "mean_absolute_difference_as_percent_of_the_mean_size": 0.9, "mean_absolute_difference_in_changes_between_members_as_percent_of_their_mean_size": 3.8}, "PBEsol against r²SCAN": {"on_each_member's_sign": {"agree": 3, "disagree": 0}, "on_each_pair's_order": {"agree": 2, "disagree": 0, "too_close_to_tell": 1}, "mean_difference": -47.0, "mean_absolute_difference_as_percent_of_the_mean_size": 4.7, "mean_absolute_difference_in_changes_between_members_as_percent_of_their_mean_size": 18.8}, "RPBE against r²SCAN": {"on_each_member's_sign": {"agree": 3, "disagree": 0}, "on_each_pair's_order": {"agree": 2, "disagree": 0, "too_close_to_tell": 1}, "mean_difference": -45.3, "mean_absolute_difference_as_percent_of_the_mean_size": 4.5, "mean_absolute_difference_in_changes_between_members_as_percent_of_their_mean_size": 14.7}}}]}